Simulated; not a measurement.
{"formula": "Cs4GeSb2Cl12", "space_group": "R-3m", "property": "orbital make-up of the electronic states", "method": {"name": "r²SCAN+rVV10, with Löwdin's projections of the states", "program": "our DFT code", "known_error": "In our tests on 61 crystals, our DFT code and VASP agreed within 0.05 eV on a centre and 1 point on a share nine times in ten, but another choice of orbitals often changes a share by 10 to 60% of itself, and typically moves a centre by 0.1 eV, or by 0.3 for an early metal's d and 0.7 for a metal's p."}, "notes": ["Our DFT code projects the states on free atoms' orbitals, made orthogonal by Löwdin's method, and our own script averages over energy, so counts and shares are approximate.", "A shell's centre is the mean energy of the middle 80% of its filled states, over all its element's atoms, and its marks are the means around their 10% and 90% points. Its count includes its share of the bonds, so a formally empty shell has one too.", "Energies are from the valence-band top, and states are counted down to −17 eV. A shell may have gaps between its marks, so its centre is a mean and needn't be a level. Weight in a distant band can pull a mark far out, and the centre too.", "The shares of the highest filled and the lowest empty state are means over any states that are degenerate with them. Those within 0.3 eV can differ, since a flatter band nearby can outweigh that state.", "The rest of the states lies in shells that aren't named, such as most elements' outer s, or in no orbital, as between the atoms. Most metals' empty p shells aren't projected on, so their neighbours' counts and shares take in part of that weight.", "The empty d shell of Cs isn't projected on, so the other atoms' shares take in part of that weight.", "These states are calculated without spin–orbit coupling, which would split Cs 5p and Sb 5p.", "The remaining notes are on the crystal's structure and ground state.", "The gap of a halide in r²SCAN+rVV10 is typically 25 to 35% too narrow, by our tests.", "With spin–orbit coupling a gap in r²SCAN+rVV10 is usually too narrow, so it needn't be nearer the real one than the gap without."], "structure": {"cell": {"a": 7.492, "c": 36.669}, "sites": [["Cs", "6c", 0, 0, 0.1245], ["Cs", "6c", 0, 0, 0.3754], ["Ge", "3a", 0, 0, 0], ["Sb", "6c", 0, 0, 0.2451], ["Cl", "18h", 0.161, 0.839, 0.2074], ["Cl", "18h", 0.1623, 0.8377, 0.9586]], "relaxed_in": "r²SCAN+rVV10", "starting_structure": "a guess, made by putting other elements into another crystal's structure, and relaxing or resizing it with learned potentials"}, "values": {"filled_shells": {"Cs 5p": {"electrons_per_atom": 6.0, "centre_eV": -8.16, "lower_mark_eV": -8.2, "upper_mark_eV": -8.1}, "Ge 4s": {"electrons_per_atom": 1.9, "centre_eV": -6.48, "lower_mark_eV": -11.2, "upper_mark_eV": -0.8}, "Ge 4p": {"electrons_per_atom": 1.6, "centre_eV": null, "lower_mark_eV": null, "upper_mark_eV": -2.6}, "Sb 5s": {"electrons_per_atom": 1.9, "centre_eV": -8.25, "lower_mark_eV": -13.7, "upper_mark_eV": -1.3}, "Sb 5p": {"electrons_per_atom": 2.0, "centre_eV": null, "lower_mark_eV": null, "upper_mark_eV": -3.4}, "Cl 3p": {"electrons_per_atom": 5.5, "centre_eV": -3.42, "lower_mark_eV": -5.4, "upper_mark_eV": -2.5}}, "shares_within_0.3_eV_of_the_valence_band_top_percent": {"Cl 3p": 61, "Ge 4s": 18, "Sb 5s": 16, "Sb 5p": 2, "Ge 4p": 1, "the rest": 2}, "shares_within_0.3_eV_of_the_conduction_band_bottom_percent": {"Sb 5p": 46, "Ge 4p": 23, "Cl 3p": 17, "Sb 5s": 1, "the rest": 13}, "shares_of_the_highest_filled_state_percent": {"Cl 3p": 63, "Sb 5s": 18, "Ge 4s": 17, "Sb 5p": 1, "the rest": 2}, "shares_of_the_lowest_empty_state_percent": {"Sb 5p": 47, "Ge 4p": 26, "Cl 3p": 15, "the rest": 12}}, "ground_state": {"method": "r²SCAN+rVV10", "program": "our DFT code", "energy_above_hull_meV_per_atom": 2, "magnetic_order": "none"}, "notes_on_the_results": {"notes": ["Part of Ge 4p lies far down, among the s bands, which pull its lower mark down to −15.8 eV, and can pull its centre too, which comes out at −6.59 eV, so neither is given as a value.", "Part of Sb 5p lies far down, among the s bands, which pull its lower mark down to −15.8 eV, and can pull its centre too, which comes out at −6.50 eV, so neither is given as a value.", "The highest energy at which Cs 5p holds most of the states is −8.02 eV, and the next band begins 2.25 eV above that."]}, "run_times": {"this_property": ["Our DFT code, r²SCAN+rVV10 single point with density of states (19 atoms, 4×4×4 k-mesh, 9×9×9 k-mesh for the density of states): 40 s on 16 vCPUs (AMD EPYC)."]}}